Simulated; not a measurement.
{"material": "P6₃/mmc WSe₂(0001) on R-3m YOF(0001)", "family": "junctions of semiconductors and insulators", "design": {"substrate": "YOF", "film": "WSe2", "fit": 1}, "method": "One abrupt interface between two stoichiometric slabs in vacuum, at 0 K, with the film strained to the substrate. Indices are on the axes of each space group's standard setting. Each crystal was relaxed beforehand in r²SCAN+rVV10 in VASP. The learned potential PET-MAD ranked its faces and endings, and with D3 chose the arrangement, and but for magnetic metals and some other magnets set the film's thinning and inner displacements and each slab's far face, which DFT holds as they are. r²SCAN+rVV10 in our DFT code (PAW, 480 eV, dipole correction) relaxed up to 6 Å on each side of the interface, and the same atoms of each slab alone, for up to three pairs of endings. The values are those of the pair with the highest work of separation less the cost of its two cuts, which is the potential's less what the bare slabs gain in DFT. Band edges are those of the unstrained bulk crystals in HSE06, plus any spin–orbit shift from r²SCAN in VASP, lined up by the atoms' potentials in each slab's middle, and followed to the interface along any field there.", "check_against_measurements": {"summary": "The valence offsets were compared with published measurements on 103 pairs, whatever face was measured, and the conduction offsets on 40, many of them derived from measured gaps. They were 0.91 and 0.93 eV off (root mean square). Half of the valence offsets were within 0.38 eV, but 19 missed by over 1 eV, and the worst by 3.9 eV. Sorted afterwards, those with a face that is said to be made neutral by a partly filled plane, or with a warning of a field, did no better than predicting no change, and those with a gap of over 6 eV were about 1.2 eV off. The work and the dipole are unchecked. About a fifth of the library was added after this comparison: most of its magnets, ordered alloys and semimetals, every crystal of over 24 atoms, and those with Pr, Nd or a noble gas.", "properties": {"valence offset": {"bar": "missed, with a mean error in a change of 0.92 eV, against a bar of 0.35 and 1.76 for predicting no change", "least_change_taken_as_resolved": "0.95 eV"}, "conduction offset": {"bar": "missed, with a mean error in a change of 0.70 eV, against a bar of 0.35 and 1.42 for predicting no change", "least_change_taken_as_resolved": "0.95 eV"}}}, "known_limit": "Our DFT code often warns that a k-mesh, which is shifted off Γ, lacks the crystal's symmetry. For 107 bulk crystals with that warning, the HSE06 gaps were within 0.1 eV of VASP's. Its effect on the slabs is untested.", "warnings": ["Nothing tests how far the two crystals would react in time, or whether this interface could be grown. Other faces, endings or oxygen contents can give very different values."], "substrate": {"formula": "YOF", "space_group": "R-3m", "lattice_lengths_A": [3.786, 3.786, 18.832], "face": "(0001)", "cells_in_the_ending": 1, "outer_planes_before_relaxing": "F, Y at 1.0 Å, O at 1.6 Å", "on_the_relaxed_bare_face": "each element's outermost atom lies at a depth of 0.0 Å for F, 1.1 Å for Y and 1.6 Å for O", "hse06_gap_eV": 6.66, "r2scan_rvv10_gap_without_spin_orbit_coupling_eV": 5.47, "spin_orbit_coupling_included": true, "bare_ionisation_energy_eV": 7.53, "bare_electron_affinity_eV": 0.87}, "film": {"formula": "WSe2", "space_group": "P6_3/mmc", "lattice_lengths_A": [3.299, 3.299, 13.083], "face": "(0001)", "cells_in_the_ending": 1, "outer_planes_before_relaxing": "Se, W at 1.7 Å", "on_the_relaxed_bare_face": "each element's outermost atom lies at a depth of 0.0 Å for Se and 1.7 Å for W", "note": "The lattice lengths are the unstrained crystal's, and the bare levels the strained film's.", "hse06_gap_eV": 1.42, "r2scan_rvv10_gap_without_spin_orbit_coupling_eV": 1.12, "spin_orbit_coupling_included": true, "bare_ionisation_energy_eV": 5.09, "bare_electron_affinity_eV": 3.67}, "fit": "4 cells of WSe₂(0001) on 3 of YOF(0001), with [2-1-10] along [10-10], in 37.2 Å² and 102 atoms; the film is strained by −0.6% and −0.6% in the plane and +0.7% along its normal", "values": {"valence_offset_eV": 2.52, "conduction_offset_eV": -2.72, "work_of_separation_J_per_m2": 0.28, "shortest_distance_across_A": 2.98, "interface_dipole_eV": 0.07, "alignment": "straddling (type I), with the lower conduction edge in WSe₂ and the higher valence edge in WSe₂"}, "standard_errors": {}, "definitions": {"valence_offset_eV": "The film's valence edge less the substrate's.", "conduction_offset_eV": "The film's conduction edge less the substrate's.", "work_of_separation_J_per_m2": "The energy to part the interface into two relaxed slabs, with the film still strained.", "shortest_distance_across_A": "The shortest distance between an atom of the substrate and one of the film.", "interface_dipole_eV": "How far joining raises the film's levels against the substrate's, from where a common vacuum level puts them."}, "search": ["the learned potential PET-MAD, with D3's dispersion, relaxed 32 placings, and has a work of separation of 0.31 J/m² for this one", "YOF ends, before relaxing and in one cell of its face, in F, Y at 1.0 Å, O at 1.6 Å", "WSe₂ ends, before relaxing and in one cell of its face, in Se, W at 1.7 Å"], "other_endings": [], "bonding": "shortest distance across 2.98 Å (Se–F, the film's atom first); contacts within 1.17 times their covalent radii and 0.7 Å of both atoms' shortest: none", "structure": {"cell_A": [[0.0, 6.558, 0.0], [-5.679, -3.279, 0.0], [0.0, 0.0, 57.6]], "symbols": "F Y O O Y F F Y O O Y F F Y O O Y F F Y O O Y F F Y O O Y F F Y O O Y F F Y O O Y F F Y O O Y F F Y O O Y F Se W Se Se W Se Se W Se Se W Se Se W Se Se W Se Se W Se Se W Se Se W Se Se W Se Se W Se Se W Se Se W Se Se W Se Se W Se Se W Se", "substrate_atoms": 54, "positions_from_the_learned_potential_A": [[-1.89, 1.1, 6.97], [-3.79, 2.19, 8.04], [-3.78, 0.0, 8.61], [-3.79, 2.19, 10.29], [-0.0, 0.0, 10.86], [-1.89, 1.09, 11.92], [-1.89, 3.28, 13.27], [-1.89, 1.09, 14.32], [-3.79, 2.19, 14.87], [-1.89, 1.09, 16.59], [-3.79, 2.19, 17.15], [-3.79, 0.0, 18.19], [-3.79, 2.18, 19.59], [-0.0, 6.55, 20.62], [-1.89, 1.09, 21.19], [-1.89, 3.27, 22.88], [-1.9, 1.09, 23.43], [-3.79, 2.18, 24.51], [-3.78, -2.18, 6.97], [-5.68, -1.09, 8.04], [-5.68, 3.28, 8.61], [-5.68, -1.09, 10.29], [-1.89, 3.28, 10.86], [-3.79, 4.37, 11.92], [-3.79, -0.0, 13.27], [-3.79, 4.37, 14.32], [-5.68, -1.09, 14.87], [-3.79, 4.37, 16.59], [-5.68, -1.09, 17.15], [-5.68, 3.28, 18.19], [-0.0, 2.18, 19.59], [-1.89, 3.28, 20.62], [-3.79, 4.37, 21.19], [-3.79, -0.0, 22.88], [-3.79, 4.37, 23.43], [-0.0, 2.18, 24.52], [-5.68, 1.1, 6.97], [-1.89, 5.46, 8.04], [-1.89, 3.28, 8.61], [-1.89, -1.09, 10.29], [-3.79, 0.0, 10.86], [-5.68, 1.09, 11.92], [-0.0, 6.56, 13.27], [-5.68, 1.09, 14.32], [-1.89, 5.46, 14.87], [-0.0, 4.37, 16.59], [-1.89, 5.46, 17.15], [-1.89, 3.28, 18.19], [-1.89, 5.46, 19.59], [-3.79, -0.0, 20.62], [-0.0, 4.37, 21.19], [-5.67, 3.28, 22.88], [-5.68, 1.09, 23.43], [-1.9, -1.09, 24.47], [-1.0, 3.71, 50.63], [-1.95, 5.35, 48.95], [-1.0, 3.71, 47.29], [-1.95, 5.35, 43.97], [-1.0, 3.72, 42.3], [-1.95, 5.35, 40.63], [-1.0, 3.72, 37.39], [-1.95, 5.36, 35.71], [-1.0, 3.72, 34.04], [-1.91, 5.38, 30.72], [-0.96, 3.74, 29.05], [-1.91, 5.39, 27.4], [-1.0, 0.43, 50.63], [-1.95, 2.07, 48.95], [-1.0, 0.43, 47.29], [-1.95, 2.08, 43.97], [-1.0, 0.44, 42.3], [-1.95, 2.08, 40.63], [-1.0, 0.44, 37.39], [-1.95, 2.08, 35.71], [-1.0, 0.44, 34.04], [-1.91, 2.11, 30.72], [-0.96, 0.47, 29.05], [-1.91, 2.11, 27.37], [-3.84, 2.07, 50.63], [-4.79, 3.71, 48.95], [-3.84, 2.07, 47.29], [-4.79, 3.71, 43.97], [-3.84, 2.08, 42.3], [-4.79, 3.71, 40.63], [-3.84, 2.08, 37.39], [-4.79, 3.72, 35.71], [-3.84, 2.08, 34.04], [-4.75, 3.75, 30.72], [-3.8, 2.11, 29.05], [-4.75, 3.75, 27.38], [-3.84, -1.21, 50.63], [-4.79, 0.43, 48.95], [-3.84, -1.21, 47.29], [-4.79, 0.44, 43.97], [-3.84, -1.2, 42.3], [-4.79, 0.44, 40.63], [-3.84, -1.2, 37.39], [-4.79, 0.44, 35.71], [-3.84, -1.2, 34.04], [-4.75, 0.47, 30.72], [-3.81, -1.17, 29.05], [-4.75, 0.47, 27.38]], "relaxed_positions_A": [[-1.89, 1.1, 6.97], [-3.79, 2.19, 8.04], [-3.78, 0.0, 8.61], [-3.79, 2.19, 10.29], [-0.0, 0.0, 10.86], [-1.89, 1.09, 11.92], [-1.89, 3.28, 13.27], [-1.89, 1.09, 14.32], [-3.79, 2.19, 14.87], [-1.89, 1.09, 16.59], [-3.79, 2.19, 17.15], [-3.79, 0.0, 18.19], [-3.79, 2.18, 19.56], [-0.0, 6.56, 20.6], [-1.89, 1.09, 21.17], [-1.89, 3.27, 22.85], [-1.89, 1.09, 23.41], [-3.79, 2.18, 24.48], [-3.78, -2.18, 6.97], [-5.68, -1.09, 8.04], [-5.68, 3.28, 8.61], [-5.68, -1.09, 10.29], [-1.89, 3.28, 10.86], [-3.79, 4.37, 11.92], [-3.79, 0.0, 13.27], [-3.79, 4.37, 14.32], [-5.68, -1.09, 14.87], [-3.79, 4.37, 16.59], [-5.68, -1.09, 17.15], [-5.68, 3.28, 18.19], [-0.0, 2.18, 19.56], [-1.89, 3.28, 20.6], [-3.79, 4.37, 21.17], [-3.79, -0.0, 22.85], [-3.79, 4.37, 23.41], [-0.0, 2.18, 24.48], [-5.68, 1.1, 6.97], [-1.89, 5.46, 8.04], [-1.89, 3.28, 8.61], [-1.89, -1.09, 10.29], [-3.79, 0.0, 10.86], [-5.68, 1.09, 11.92], [0.0, 6.56, 13.27], [-5.68, 1.09, 14.32], [-1.89, 5.46, 14.87], [0.0, 4.37, 16.59], [-1.89, 5.46, 17.15], [-1.89, 3.28, 18.19], [-1.89, 5.46, 19.56], [-3.79, -0.0, 20.6], [-0.0, 4.37, 21.17], [-5.68, 3.28, 22.85], [-5.68, 1.09, 23.41], [-1.89, -1.09, 24.42], [-0.96, 3.74, 50.57], [-1.91, 5.38, 48.9], [-0.97, 3.74, 47.23], [-1.91, 5.38, 43.92], [-0.97, 3.74, 42.24], [-1.91, 5.38, 40.57], [-0.97, 3.75, 37.33], [-1.91, 5.38, 35.66], [-0.97, 3.75, 33.98], [-1.91, 5.38, 30.73], [-0.97, 3.74, 29.06], [-1.91, 5.38, 27.4], [-0.96, 0.46, 50.57], [-1.91, 2.1, 48.9], [-0.97, 0.46, 47.23], [-1.91, 2.1, 43.92], [-0.97, 0.47, 42.24], [-1.91, 2.1, 40.57], [-0.97, 0.47, 37.33], [-1.91, 2.11, 35.66], [-0.97, 0.47, 33.98], [-1.91, 2.1, 30.73], [-0.97, 0.47, 29.06], [-1.91, 2.1, 27.38], [-3.8, 2.1, 50.57], [-4.75, 3.74, 48.9], [-3.81, 2.1, 47.23], [-4.75, 3.74, 43.92], [-3.81, 2.1, 42.24], [-4.75, 3.74, 40.57], [-3.81, 2.11, 37.33], [-4.75, 3.74, 35.66], [-3.81, 2.11, 33.98], [-4.75, 3.74, 30.73], [-3.81, 2.11, 29.05], [-4.75, 3.74, 27.38], [-3.8, -1.18, 50.57], [-4.75, 0.46, 48.9], [-3.81, -1.18, 47.23], [-4.75, 0.46, 43.92], [-3.81, -1.17, 42.24], [-4.75, 0.46, 40.57], [-3.81, -1.17, 37.33], [-4.75, 0.47, 35.66], [-3.81, -1.17, 33.98], [-4.75, 0.47, 30.73], [-3.81, -1.17, 29.06], [-4.75, 0.47, 27.38]], "largest_force_eV_per_A": 0.063}, "run_times": ["structure search with the learned potential PET-MAD and D3 (102 atoms): 157 s on 16 vCPUs (AMD EPYC).", "r²SCAN+rVV10 potentials and edges of a bulk crystal in our DFT code, 2 runs (6 atoms): 6 to 11 s each on 16 vCPUs (AMD EPYC).", "HSE06 band edges of a bulk crystal in our DFT code, 2 runs (6 atoms): 9 to 15 s each on 16 vCPUs (AMD EPYC).", "r²SCAN+rVV10 relaxation of a slab in our DFT code, 3 runs (48 to 102 atoms): 47 to 411 s each on 16 vCPUs (AMD EPYC, Intel Xeon).", "r²SCAN+rVV10 single point of a slab in our DFT code, 3 runs (48 to 102 atoms): 19 to 145 s each on 16 vCPUs (AMD EPYC, Intel Xeon)."]}